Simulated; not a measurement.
{"reaction": "HfH2Cl2 + BH3 → HfH3Cl + BH2Cl", "what": "Exchange of ligands in the gas: Cl on Hf changes places with H on the B of BH3.", "about": "One reaction of two uncharged molecules in the gas. The first is a precursor for atomic layer or chemical vapour deposition, a fragment of one or the product of its earlier exchanges, and the other a co-reactant, etchant, by-product or radical that it may meet. Such reactions run where doses overlap, and are only analogues of those on a surface. The reaction was listed by rule, so the same pair may react faster in another way, and its molecules may never have been made. Each is taken as a monomer, though some, such as BH3 and many of Al's, dimerise. Formulas show which atoms are joined, and no multiple bonds.", "method": {"program": "PySCF 2.15.1, in Gaussian basis sets with density fitting. Elements beyond Kr have scalar-relativistic core potentials, and lighter ones no relativity.", "search": "The learned potential OrbMol-v2 searched each molecule's shapes, conformers and spins. It sought the path from random guesses with the bonds half made, and by drawing the free molecules together, and followed each saddle down on both sides. Isomers of one complex are taken to interconvert freely.", "structures": "The lowest few forms of each molecule and the lowest path's saddles were relaxed in ωB97X-D3(BJ), in def2-TZVP with def2-SVP on C and H. So were that path's intermediates, and the reactants' complex and the deepest one where the potential binds them by over 34 kJ/mol, in one whole spin. That functional also gave the harmonic vibrations (by finite differences), the dipoles, the Mayer bond orders and the Hirshfeld charges, whose free atoms are spherical, spin-restricted Hartree–Fock ones.", "energies": "Single points on those structures in def2-TZVPD, with no counterpoise correction. ωB97M-V is the main method, and each molecule has the spin that is lowest in it. Open shells are unrestricted, and so is a singlet saddle, pair's complex or molecule with a partly filled d shell, where ωB97X-D3(BJ) finds that lower. Those states were tested for stability only in that functional, from which the others start. The d⁰ molecules of Cr, Ru and Os were tested too, unless a doubt says otherwise, but are taken as open shells only where all four functionals prefer that by 8 kJ/mol or more, since exact exchange favours it. Other singlet molecules are restricted and untested. r²SCAN has no exact exchange, and usually puts barriers too low. Spin–orbit coupling is left out, but for the levels of free O, OH and halogen atoms, which are from separate first-order PBE0 runs in our DFT code.", "CCSD(T)": "On restricted Hartree–Fock orbitals with a frozen core, in def2-TZVPP, plus MP2's change on going to def2-QZVPP. It isn't extrapolated to a complete basis. Transition metals' outer s and p shells, and the d shells of Ga to Br and In to I, are correlated in these valence bases with no counterpoise correction, which overbinds their saddles and complexes (by up to 26 kJ/mol, or 39%, in a few tests in MP2).", "thermal_terms": "Ideal gases at 1 bar, of rigid rotors with unscaled harmonic vibrations, each in one conformer. The entropy of modes under about 100 cm⁻¹ is damped by Grimme's formula. All the methods share these terms.", "rates": "Transition-state theory from the free reactants over each saddle, with Eckart's tunnelling. That is in series with their meeting, as hard spheres 5 Å across, and with the products' parting, by detailed balance with such a meeting (or for a single product, with its falling apart at kT/h). They're forward rates, in the limit of high pressure, with any complex in a steady state. An error of 10 kJ/mol changes one eightfold at 300 °C. The shared entropies' error can be tenfold too, and isn't in the spread."}, "known_errors": ["Against measurements on small molecules, ωB97M-V missed three of our five marks. Its reaction enthalpies are off by 7 kJ/mol on average (8%) in 27 cases with no transition metal, which passed, and by 20 (24%) in 14 with one, which missed. Its 16 rates of abstraction are off threefold on average, which passed. Its 12 other rates are off twentyfold, and their changes between like cases by 106%, which missed. The worst are its only two of transition metals: Ti(NMe2)4 with NH3 is ten million times too slow, for no known reason, and Fe(CO)4 with H2, which changes spin, 20,000 times too fast. Its 20 activation energies are off by 7 kJ/mol (42%), which missed. In that order CCSD(T), which lacks that Ti case, is off by 6%, 16%, elevenfold, eightfold and 21%. Four more cases have no calculated rate. Nearly all the rates are of silanes and germanes, and none is of Mo, W, Ru, Rh or Ir, nor of an exchange between centres, a silylation, an addition to an oxo or a transfer of O.", "In 47 random cases with a rate, most of them small, a separate search from other random starts gave one over ten times higher in 1 (2%), by 300,000 times, and over ten times lower in 2.", "DFT refines only the potential's lowest saddle for a stage, unless that fails. "], "molecules": {"HfH2Cl2": {"spin": "singlet", "reacting_bonds": ["Hf–Cl 2.32 Å, order 1.15"], "charges_e": ["Hf +0.69"], "dipole_D": 0.22, "symmetry_number": 2}, "BH3": {"spin": "singlet", "reacting_bonds": ["B–H 1.20 Å, order 0.98"], "charges_e": ["B +0.18"], "dipole_D": 0.0, "symmetry_number": 6}, "HfH3Cl": {"spin": "singlet", "reacting_bonds": ["Hf–H 1.85 Å, order 0.97"], "charges_e": ["Hf +0.72"], "dipole_D": 0.52, "symmetry_number": 3}, "BH2Cl": {"spin": "singlet", "reacting_bonds": ["B–Cl 1.74 Å, order 1.32"], "charges_e": ["B +0.17"], "dipole_D": 0.64, "symmetry_number": 2}}, "reaction_enthalpy_at_298_K_kJ_mol": {"ωB97M-V": 117.8, "PW6B95-D3(BJ)": 118.6, "PBE0-D3(BJ)": 116.8, "r²SCAN-D4": 121.8, "CCSD(T)": 125.0, "range": "8.2 kJ/mol, 7% of their mean size", "signs": "agree"}, "of_which_zero_point_kJ_mol": -2.0, "reaction_entropy_at_298_K_J_mol_K": 9.5, "ωB97M-V_reaction_free_energy_at_1_bar_kJ_mol": {"100 °C": 114.0, "200 °C": 112.9, "300 °C": 111.7, "400 °C": 110.4}, "paths": [{"whole_spin": "singlet", "tries": 64, "path": "The lowest found. A lower one may exist.", "stages": [{"no_barrier": "On the potential the free reactants can fall together into the products' complex with no barrier. ωB97X-D3(BJ) single points at 25 places on that approach, from +0 to -100 kJ/mol over those molecules in their lowest spins, show none over 4 kJ/mol, though one between two of them wouldn't show, and that functional and basis tend to bind more than ωB97M-V does."}], "lowest_complexes_found": [{"what": "the reactants' complex", "enthalpy_over_the_free_reactants_at_298_K_kJ_mol": {"ωB97M-V": -221.4, "PW6B95-D3(BJ)": -237.7, "PBE0-D3(BJ)": -244.4, "r²SCAN-D4": -242.2, "range": "23.0 kJ/mol, 10% of their mean size", "signs": "agree"}, "entropy_at_298_K_J_mol_K": -144.3, "parting": ["Hf–Cl 2.33 Å, order 1.17", "B–H 1.26 Å, order 0.66"], "forming": ["Hf–H 2.09 Å, order 0.30", "B–Cl 3.91 Å, order 0.00"], "other_bonds_between_the_two": ["Hf–B 2.28 Å, order 0.56", "Hf–H 2.11 Å, order 0.30", "H–B 1.25 Å, order 0.66"], "charge_on_the_first_reactants_atoms_e": 0.13}]}], "rates": {"no_saddle": "The methods enter only by the reaction's free energy, so their agreement says nothing of the rate's error.", "°C": [100, 200, 300, 400], "log10_rate_constant_cm3_per_molecule_and_s": {"ωB97M-V": [-25.4, -21.9, -19.5, -17.9], "PW6B95-D3(BJ)": [-25.5, -22.0, -19.6, -18.0], "PBE0-D3(BJ)": [-25.3, -21.8, -19.4, -17.8], "r²SCAN-D4": [-26.0, -22.3, -19.9, -18.2], "CCSD(T)": [-26.4, -22.7, -20.2, -18.5], "range": [1.1, 0.9, 0.8, 0.7]}, "ωB97M-V_log10_chance_per_collision": [-16.2, -12.7, -10.4, -8.8], "ωB97M-V_limited_at_300_°C_by": "the products' parting, so this is only a ceiling, and the need to line up can make the real rate far lower"}, "doubts": ["Some of these results are doubtful; see the notes after them."], "notes_on_the_results": {"doubts": ["At 100 °C and 1 bar a complex's free energy in ωB97M-V is 167 kJ/mol under both the free reactants' and the products'. So once collisions have cooled it the pair can be held there, and the products may come far more slowly than this rate, which counts only free reactants."]}, "run_times": ["search over shapes, conformers and spins, with the learned potential OrbMol-v2, 4 runs (4 to 5 atoms): 12 to 21 s each on 4 vCPUs (AMD EPYC, Intel Xeon).", "ωB97X-D3(BJ) relaxations and vibrations, and single points in four functionals, in PySCF, 4 runs (4 to 5 atoms): 14 to 98 s each on 4 vCPUs (AMD EPYC).", "search for a reaction's path, with the learned potential OrbMol-v2 (9 atoms): 172 s on 16 vCPUs (AMD EPYC).", "ωB97X-D3(BJ) single points along a path, in PySCF (9 atoms): 106 s on 8 vCPUs (AMD EPYC).", "ωB97X-D3(BJ) relaxation of a complex, its vibrations, and single points in four functionals, in PySCF (9 atoms): 268 s on 8 vCPUs (AMD EPYC).", "CCSD(T) in a triple-zeta basis, and MP2 in that and a quadruple-zeta one, in PySCF, 4 runs (4 to 5 atoms): 5 to 170 s each on 4 vCPUs (AMD EPYC, Intel Xeon)."]}